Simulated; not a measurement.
{"series": "Diffusion of Ge in place of Si, with one Si vacancy, along grain boundaries of TiSi2 (C54)", "what_changes": "the boundary", "about": "These values are gathered from the members' own records, and the series may have further members that aren't given here. A pair of members is compared in the methods that have both. The methods disagree on it if two put it in opposite orders, each by more than any stated margin, and it's otherwise too close to tell if one is within that margin. Signs are counted likewise. A percentage is null where the mean size is within the margin. Agreement between methods doesn't show that they're right.", "quantities": [{"quantity": "migration barrier in the easiest direction, in eV", "methods_and_checks": ["r²SCAN forms and saddles in the DFT code, from a learned potential's search, with the other methods as single points on those structures, scaled to their own lattices. They're at 0 K, with one defect in a small periodic cell. Each migration barrier counts from the lowest state in its own cell, so a boundary that binds the mover can have a higher one than the crystal and still carry more. A migration barrier leaves out the cost of forming the defect. Antisites weren't sought beside a guest, while one of the host's own defects stands for any small group that was found with that atom less or more. Too few measurements could be compared to pass or fail our migration barriers in conducting compounds. The mean error of r²SCAN was 1.56 eV for 3 loosely measured activation energies of guests in films of TiN (205% of their size, with all of ours too high). Such measurements disagree widely, and a film may have open gaps between its grains."], "members": [{"member": "(011) twin boundary", "r²SCAN": 0.98, "PBEsol": 0.96, "RPBE": 0.93}, {"member": "(131) twin boundary", "r²SCAN": 1.49, "PBEsol": 1.52, "RPBE": 1.38}, {"member": "(113) twin boundary", "r²SCAN": 1.15, "PBEsol": 1.21, "RPBE": 1.08}], "agreement": {"margin": 0.05, "all methods": {"on_each_member's_sign": {"agree": 3, "disagree": 0}, "on_each_pair's_order": {"agree": 3, "disagree": 0}}, "PBEsol against r²SCAN": {"on_each_member's_sign": {"agree": 3, "disagree": 0}, "on_each_pair's_order": {"agree": 3, "disagree": 0}, "mean_difference": 0.0233, "mean_absolute_difference_as_percent_of_the_mean_size": 3.0, "mean_absolute_difference_in_changes_between_members_as_percent_of_their_mean_size": 15.7}, "RPBE against r²SCAN": {"on_each_member's_sign": {"agree": 3, "disagree": 0}, "on_each_pair's_order": {"agree": 3, "disagree": 0}, "mean_difference": -0.0767, "mean_absolute_difference_as_percent_of_the_mean_size": 6.4, "mean_absolute_difference_in_changes_between_members_as_percent_of_their_mean_size": 11.8}}}, {"quantity": "segregation energy of the lowest state, in eV (negative where it's bound)", "methods_and_checks": ["r²SCAN forms and saddles in the DFT code, from a learned potential's search, with the other methods as single points on those structures, scaled to their own lattices. They're at 0 K, with one defect in a small periodic cell. Each migration barrier counts from the lowest state in its own cell, so a boundary that binds the mover can have a higher one than the crystal and still carry more. A migration barrier leaves out the cost of forming the defect. Antisites weren't sought beside a guest, while one of the host's own defects stands for any small group that was found with that atom less or more. Too few measurements could be compared to pass or fail our migration barriers in conducting compounds. The mean error of r²SCAN was 1.56 eV for 3 loosely measured activation energies of guests in films of TiN (205% of their size, with all of ours too high). Such measurements disagree widely, and a film may have open gaps between its grains. "], "members": [{"member": "(011) twin boundary", "r²SCAN": -0.52, "PBEsol": -0.56, "RPBE": -0.52}, {"member": "(131) twin boundary", "r²SCAN": -1.33, "PBEsol": -1.32, "RPBE": -1.17}, {"member": "(113) twin boundary", "r²SCAN": -1.98, "PBEsol": -2.16, "RPBE": -1.92}], "agreement": {"margin": 0.05, "all methods": {"on_each_member's_sign": {"agree": 3, "disagree": 0}, "on_each_pair's_order": {"agree": 3, "disagree": 0}}, "PBEsol against r²SCAN": {"on_each_member's_sign": {"agree": 3, "disagree": 0}, "on_each_pair's_order": {"agree": 3, "disagree": 0}, "mean_difference": -0.07, "mean_absolute_difference_as_percent_of_the_mean_size": 6.0, "mean_absolute_difference_in_changes_between_members_as_percent_of_their_mean_size": 13.0}, "RPBE against r²SCAN": {"on_each_member's_sign": {"agree": 3, "disagree": 0}, "on_each_pair's_order": {"agree": 3, "disagree": 0}, "mean_difference": 0.0733, "mean_absolute_difference_as_percent_of_the_mean_size": 5.7, "mean_absolute_difference_in_changes_between_members_as_percent_of_their_mean_size": 11.0}}}, {"quantity": "migration barrier in the easiest direction less the perfect crystal's, in eV", "methods_and_checks": ["r²SCAN forms and saddles in the DFT code, from a learned potential's search, with the other methods as single points on those structures, scaled to their own lattices. They're at 0 K, with one defect in a small periodic cell. Each migration barrier counts from the lowest state in its own cell, so a boundary that binds the mover can have a higher one than the crystal and still carry more. A migration barrier leaves out the cost of forming the defect. Antisites weren't sought beside a guest, while one of the host's own defects stands for any small group that was found with that atom less or more. Too few measurements could be compared to pass or fail our migration barriers in conducting compounds. The mean error of r²SCAN was 1.56 eV for 3 loosely measured activation energies of guests in films of TiN (205% of their size, with all of ours too high). Such measurements disagree widely, and a film may have open gaps between its grains."], "members": [{"member": "(011) twin boundary", "r²SCAN": 0.46, "PBEsol": 0.33, "RPBE": 0.38}, {"member": "(131) twin boundary", "r²SCAN": 0.96, "PBEsol": 0.9, "RPBE": 0.83}, {"member": "(113) twin boundary", "r²SCAN": 0.63, "PBEsol": 0.58, "RPBE": 0.53}], "agreement": {"margin": 0.05, "all methods": {"on_each_member's_sign": {"agree": 3, "disagree": 0}, "on_each_pair's_order": {"agree": 3, "disagree": 0}}, "PBEsol against r²SCAN": {"on_each_member's_sign": {"agree": 3, "disagree": 0}, "on_each_pair's_order": {"agree": 3, "disagree": 0}, "mean_difference": -0.08, "mean_absolute_difference_as_percent_of_the_mean_size": 11.7, "mean_absolute_difference_in_changes_between_members_as_percent_of_their_mean_size": 16.0}, "RPBE against r²SCAN": {"on_each_member's_sign": {"agree": 3, "disagree": 0}, "on_each_pair's_order": {"agree": 3, "disagree": 0}, "mean_difference": -0.103, "mean_absolute_difference_as_percent_of_the_mean_size": 15.1, "mean_absolute_difference_in_changes_between_members_as_percent_of_their_mean_size": 10.0}}}, {"quantity": "activation energy of that mover's dilute flux in the easiest direction less the perfect crystal's, in eV (with the segregation energy counted)", "methods_and_checks": ["r²SCAN forms and saddles in the DFT code, from a learned potential's search, with the other methods as single points on those structures, scaled to their own lattices. They're at 0 K, with one defect in a small periodic cell. Each migration barrier counts from the lowest state in its own cell, so a boundary that binds the mover can have a higher one than the crystal and still carry more. A migration barrier leaves out the cost of forming the defect. Antisites weren't sought beside a guest, while one of the host's own defects stands for any small group that was found with that atom less or more. Too few measurements could be compared to pass or fail our migration barriers in conducting compounds. The mean error of r²SCAN was 1.56 eV for 3 loosely measured activation energies of guests in films of TiN (205% of their size, with all of ours too high). Such measurements disagree widely, and a film may have open gaps between its grains. "], "members": [{"member": "(011) twin boundary", "r²SCAN": -0.06, "PBEsol": -0.24, "RPBE": -0.14}, {"member": "(131) twin boundary", "r²SCAN": -0.37, "PBEsol": -0.43, "RPBE": -0.34}, {"member": "(113) twin boundary", "r²SCAN": -1.35, "PBEsol": -1.58, "RPBE": -1.39}], "agreement": {"margin": 0.05, "all methods": {"on_each_member's_sign": {"agree": 3, "disagree": 0}, "on_each_pair's_order": {"agree": 3, "disagree": 0}}, "PBEsol against r²SCAN": {"on_each_member's_sign": {"agree": 3, "disagree": 0}, "on_each_pair's_order": {"agree": 3, "disagree": 0}, "mean_difference": -0.157, "mean_absolute_difference_as_percent_of_the_mean_size": 26.4, "mean_absolute_difference_in_changes_between_members_as_percent_of_their_mean_size": 13.2}, "RPBE against r²SCAN": {"on_each_member's_sign": {"agree": 3, "disagree": 0}, "on_each_pair's_order": {"agree": 3, "disagree": 0}, "mean_difference": -0.03, "mean_absolute_difference_as_percent_of_the_mean_size": 8.4, "mean_absolute_difference_in_changes_between_members_as_percent_of_their_mean_size": 8.5}}}]}